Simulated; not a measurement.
{"film": "amorphous InGaZnO₄", "defect": "one H in an oxygen vacancy", "series": "Single H atoms in oxygen vacancies in amorphous InGaZnO₄, from site to site", "method": "Plane-wave PAW DFT in our DFT code, at the one k-point (¼, ¼, ¼) and at the film's own fixed lattice. r²SCAN found the structures, with the middle of a smooth cutoff at 330 eV in the searches and then at 540 eV. HSE06, DD-PBE0 and HISS are single points at those structures, at 510 eV. DD-PBE0 has 1/ε∞ = 0.276 of exact exchange, by the film's calculated ε∞, and HISS is a double range-separated hybrid. An even number of electrons was relaxed without spin, and then tested for a lower magnetic state in r²SCAN, but in the hybrids only at saddles with a narrow gap. \"HSE06, relaxed\" is no single point, but has each structure converged again in HSE06. At each charge DFT relaxed starting structures about the site, and for a full shell that stayed there a learned potential proposed more. The lowest form at the site was taken, which needn't be the lowest in the cell. Where hops were searched, it then settled, step by step, into any lower minimum that it reaches with its electrons kept, either over less than 0.2 eV or, if that minimum is no hop away, by a way no higher than its lowest hop. Values are for the settled form unless they say otherwise. Only forms with the H on metal were searched, and a hydroxyl beside trapped electrons may lie lower. Further electrons count as the defect's if a metal within 4.2 Å of the H has a good share of them, so their trap may be a new bond beside it. Some starts at −1 moved metals or an O by 1 to 3 Å to make room for one, and how fast such a form arises is unknown. The learned potential followed up only the first round of those starts, and only where that gave a new or lower form. A hop moves an O or H by over 1.5 Å to another site, or changes what an H is bonded to. It keeps any trapped electrons at every minimum and saddle on its way, and in r²SCAN has a barrier back of at least 0.15 eV. Its barrier is r²SCAN's highest saddle over the start, with no zero-point energy or correction for images. Where it has several, those within 0.1 eV of that one were tested too, and some lower ones, as where its prefactor is large. Its rate adds the waiting time over any of them that lengthens the wait by a quarter or more in some method. An untested one may still be the slowest. A rate is along that one way, and counts no time in any minimum but the start. A hop's end may fall further. A single hop may be undone, so these aren't the activation energies of diffusion. Climbing-image nudged elastic bands (NEBs) ran towards the likeliest neighbouring minima. A saddle was sought at each hump, and any that converged was relaxed down both sides, until saddles, or NEBs with no hump, joined the two ends, or a few rounds had run. The lowest hops found are given, with each sort of end in turn. Rates are from harmonic transition-state theory with quantum modes and no thermal expansion, times Skodje and Truhlar's tunnelling factor for a parabolic barrier. A prefactor is one saddle's rate divided by exp(−barrier/kT), so it includes the zero-point energy, which the barrier leaves out. Every method's rate has r²SCAN's prefactor, in which any other mode within 15 cm⁻¹ of zero counts as 15. The modes are the whole cell's, at the lower cutoff. Structures and charges are r²SCAN's. In, Ga and Zn count as bonded to O within 2.65, 2.35 and 2.5 Å, and to H within 2.45, 2.2 and 2.25. A bond to O is broken or made if it passes that by 0.15 Å on both sides. Coordinates are in Å from the O, the vacant site, the H or the middle of two H.", "film's_making": "The film is modelled by 8 cubic, periodic and stoichiometric cells of 168 atoms, with no surface and no hydrogen of their own. A learned potential cooled each from a melt, at 10 K/ps from 1,900 to 700 K, at no pressure. r²SCAN relaxed the cells to zero pressure, though a cube keeps a shear stress of about 1 GPa, and aged them: it put a vacancy (neutral, and +2) or a proton at each O, or a hydride beside each metal atom, relaxed, undid that and relaxed again, and kept any form that was over 0.04 eV lower with no O–O or metal–metal bond. A wider search can still find lower ones. A sputtered or ALD film isn't made so, and its structure may differ.", "known_errors": "At 34 sites r²SCAN's search was repeated with twice the effort and another seed. Of their 50 lowest barriers, 37 stayed within 0.05 eV. The rest moved by a median of 24%, and three several-fold, mostly as the defect began in another form. At the full cutoff and with opposite finite differences, 12 hops' r²SCAN prefactors moved by 0.08 of a decade (root mean square; 20%), but the harmonic approximation itself wasn't tested. Converged again in cells eight times as large, in r²SCAN at the lower cutoff, 61 barriers moved by 0.10 eV (root mean square; 12% of their mean), and most where the defect rearranges the film widely. Nine more had saddles whose filled level lay over r²SCAN's conduction edge or within 0.3 eV of it, and at least four of those ionised. Even with their electrons kept at the defect, the nine fell by 25% on average (17% in HSE06 at those structures), and two by over 75%. At the same structures, 31 r²SCAN barriers differed in VASP by 0.05 eV (root mean square; 6%). Against the RPA at the same structures, 36 barriers of defects with H were on average 12% lower in r²SCAN, and 7 to 8% in HSE06 and DD-PBE0, while HISS's scattered by 12%. For 24 of bare vacancies, the root mean square difference was 5% in HSE06 and DD-PBE0, 10% in r²SCAN and 14% in HISS.", "lab_check": "We found no measured barrier or rate that is known to be this defect's, so these values are unchecked. Models of films' anneals and transistors' drift that were built on like calculations have missed their tests against measurements.", "cell": {"atoms": "In24 Ga24 Zn24 O96", "side_Å": 12.92, "film's_density_g/cm³": 5.84}, "site": "cell 8, site 101 (In2Zn2), an O that was chosen at random, apart from its cell's others, but its defect then led to a lower form of the cell, in which it needn't be a typical one", "charges": [{"charge": "+1", "start": {"vacant_O_site_in_the_perfect_film": {"its_metals_(and_how_many_O_each_has)": "Zn at 2.01 Å (4 O), Zn at 2.03 Å (5 O), In at 2.08 Å (5 O), In at 2.29 Å (6 O)", "Bader_charge_e": -1.28, "electron's_potential_energy_over_the_mean_at_O_eV": 0.47}, "hydrogen_is": "H on metal", "hydrogen": [{"nearest_O_Å": 2.456, "its_metals": "In at 1.87 Å (4 O), Zn at 1.88 Å (3 O), Zn at 2.23 Å (4 O)", "Bader_charge_e": -0.45}]}, "search": "36 relaxations at neighbouring places, 23 NEBs and 27 saddles", "hops": [{"hop": "from H on metal to a hydroxyl", "saddles_on_the_way": 1, "H_moves_Å": [1.54], "film's_change": {"furthest_move": "Zn by 0.77 Å", "move_over_0.5_Å": "1 Zn, 1 In and 2 O", "bonds_broken": "1 In–O and 1 Zn–O", "bonds_made": "1 In–O and 1 Zn–O"}, "saddle": {"its_unstable_mode_moves_most": "H", "hydrogen": [{"nearest_O_Å": 1.43, "next_O_Å": 2.85, "between_those_O_Å": 3.12, "nearest_O's_metals": "Zn at 2.02 Å (4 O), Zn at 2.02 Å (4 O), Zn at 2.14 Å (4 O), In at 2.53 Å (5 O)", "its_metals": "In at 2.04 Å (4 O), Zn at 2.17 Å (4 O)", "Bader_charge_e": -0.04}], "atoms_within_3.5_Å_of_the_moving_H_xyz": "H 0.00 0.00 0.00; O 0.65 1.02 0.77; In -0.63 -1.01 -1.66; Zn -0.16 1.92 -0.99; Zn -0.54 -1.91 1.09; Zn -0.18 0.85 2.59; O -1.35 -0.72 2.40; Zn 2.63 0.67 0.93; O 1.86 -2.19 -0.15; O -0.40 0.90 -2.73; O -0.91 -2.91 -0.48; O -1.99 2.47 -0.26; O 1.50 2.78 -1.46", "imaginary_wavenumber_cm⁻¹": 1208}, "end": {"hydrogen_is": "a hydroxyl", "hydrogen": [{"nearest_O_Å": 0.977, "next_O_Å": 2.79, "between_those_O_Å": 2.88, "nearest_O's_metals": "Zn at 1.99 Å (4 O), Zn at 2.01 Å (4 O), In at 2.43 Å (6 O)", "Bader_charge_e": 0.52}], "trapped_electrons": {"of_the_highest_filled_level": "In with 3 O has 27% (and gains 0.90 e)"}}, "end_over_the_start_eV": {"r²SCAN": 0.0, "HSE06": -0.1, "DD-PBE0": -0.1, "HISS": -0.07, "HSE06, relaxed": -0.1}, "barrier_eV": {"r²SCAN": 0.82, "HSE06": 0.84, "DD-PBE0": 0.88, "HISS": 1.02, "HSE06, relaxed": 0.85}, "barrier's_range_across_methods": {"eV": 0.21, "percent_of_their_mean": 23}, "zero-point_change_eV": -0.07, "rates": {"100 °C": {"prefactor_THz": 560.0, "log10_of_the_rate_per_second": {"r²SCAN": 3.7, "HSE06": 3.3, "DD-PBE0": 2.9, "HISS": 0.9, "HSE06, relaxed": 3.3}, "range_in_decades": 2.8, "H's_rate_over_D's": 3.6}, "250 °C": {"prefactor_THz": 200.0, "log10_of_the_rate_per_second": {"r²SCAN": 6.4, "HSE06": 6.2, "DD-PBE0": 5.8, "HISS": 4.4, "HSE06, relaxed": 6.1}, "range_in_decades": 2.0, "H's_rate_over_D's": 2.1}, "400 °C": {"prefactor_THz": 140.0, "log10_of_the_rate_per_second": {"r²SCAN": 8.0, "HSE06": 7.8, "DD-PBE0": 7.6, "HISS": 6.5, "HSE06, relaxed": 7.8}, "range_in_decades": 1.5, "H's_rate_over_D's": 1.8}}}, {"hop": "H moves among the metals", "saddles_on_the_way": 1, "H_moves_Å": [3.99], "film's_change": {"furthest_move": "In by 0.48 Å", "bonds_broken": "1 Zn–O"}, "saddle": {"its_unstable_mode_moves_most": "H", "hydrogen": [{"nearest_O_Å": 2.081, "its_metals": "In at 1.70 Å (3 O)", "Bader_charge_e": -0.25}], "atoms_within_3.5_Å_of_the_moving_H_xyz": "H 0.00 0.00 0.00; In 1.57 -0.56 -0.31; O -1.70 0.99 -0.68; Ga -2.44 -0.60 -0.13; O -2.04 -0.25 1.72; In -1.50 1.85 1.23; O -1.56 -2.30 -0.19; O 2.47 1.27 -0.56; O 1.42 -2.18 1.26; Zn -1.32 2.09 -2.25; Zn 2.19 2.47 0.95; O 0.27 3.17 1.46", "imaginary_wavenumber_cm⁻¹": 207}, "end": {"hydrogen_is": "H on metal", "hydrogen": [{"nearest_O_Å": 2.295, "its_metals": "In at 1.76 Å (4 O), In at 2.14 Å (6 O)", "Bader_charge_e": -0.39}]}, "end_over_the_start_eV": {"r²SCAN": 0.11, "HSE06": 0.11, "DD-PBE0": 0.1, "HISS": 0.04, "HSE06, relaxed": 0.11}, "barrier_eV": {"r²SCAN": 0.82, "HSE06": 0.85, "DD-PBE0": 0.85, "HISS": 0.88, "HSE06, relaxed": 0.85}, "barrier's_range_across_methods": {"eV": 0.06, "percent_of_their_mean": 6}, "zero-point_change_eV": -0.01, "rates": {"100 °C": {"prefactor_THz": 4.5, "log10_of_the_rate_per_second": {"r²SCAN": 1.6, "HSE06": 1.2, "DD-PBE0": 1.1, "HISS": 0.8, "HSE06, relaxed": 1.2}, "range_in_decades": 0.7, "H's_rate_over_D's": 1.3}, "250 °C": {"prefactor_THz": 4.8, "log10_of_the_rate_per_second": {"r²SCAN": 4.8, "HSE06": 4.5, "DD-PBE0": 4.5, "HISS": 4.2, "HSE06, relaxed": 4.5}, "range_in_decades": 0.5, "H's_rate_over_D's": 1.2}, "400 °C": {"prefactor_THz": 5.0, "log10_of_the_rate_per_second": {"r²SCAN": 6.6, "HSE06": 6.4, "DD-PBE0": 6.3, "HISS": 6.1, "HSE06, relaxed": 6.3}, "range_in_decades": 0.4, "H's_rate_over_D's": 1.2}}}, {"hop": "from H on metal to a hydroxyl", "saddles_on_the_way": 1, "H_moves_Å": [2.48], "film's_change": {"furthest_move": "In by 1.03 Å", "move_over_0.5_Å": "1 In", "bonds_broken": "1 In–O", "bonds_made": "1 In–O"}, "saddle": {"its_unstable_mode_moves_most": "H", "hydrogen": [{"nearest_O_Å": 1.578, "its_metals": "In at 1.82 Å (4 O)", "Bader_charge_e": -0.04}], "atoms_within_3.5_Å_of_the_moving_H_xyz": "H 0.00 0.00 0.00; O -1.27 0.59 -0.72; In 1.72 -0.58 -0.20; O 1.68 1.44 -1.26; In -1.76 1.72 1.01; Zn -0.30 1.61 -2.11; Ga -2.62 -0.71 -0.42; O -2.34 -0.36 1.45; O 1.17 -2.46 1.03; O -1.87 -2.43 -0.46; Zn 1.84 2.46 0.47; Zn 1.19 -1.54 2.63; O -0.05 3.09 1.14", "imaginary_wavenumber_cm⁻¹": 797}, "end": {"hydrogen_is": "a hydroxyl", "hydrogen": [{"nearest_O_Å": 0.974, "next_O_Å": 2.65, "between_those_O_Å": 2.99, "nearest_O's_metals": "Ga at 1.99 Å (5 O), Zn at 2.10 Å (4 O), In at 2.26 Å (5 O)", "Bader_charge_e": 0.54}], "trapped_electrons": {"of_the_highest_filled_level": "In with 4 O has 27% (and gains 0.89 e)"}}, "end_over_the_start_eV": {"r²SCAN": 0.08, "HSE06": 0.03, "DD-PBE0": 0.06, "HISS": 0.16, "HSE06, relaxed": 0.03}, "barrier_eV": {"r²SCAN": 1.1, "HSE06": 1.18, "DD-PBE0": 1.21, "HISS": 1.32, "HSE06, relaxed": 1.18}, "barrier's_range_across_methods": {"eV": 0.22, "percent_of_their_mean": 18}, "zero-point_change_eV": -0.04, "rates": {"100 °C": {"prefactor_THz": 28.0, "log10_of_the_rate_per_second": {"r²SCAN": -1.5, "HSE06": -2.4, "DD-PBE0": -2.9, "HISS": -4.4, "HSE06, relaxed": -2.5}, "range_in_decades": 3.0, "H's_rate_over_D's": 2.0}, "250 °C": {"prefactor_THz": 20.0, "log10_of_the_rate_per_second": {"r²SCAN": 2.7, "HSE06": 2.0, "DD-PBE0": 1.7, "HISS": 0.5, "HSE06, relaxed": 1.9}, "range_in_decades": 2.1, "H's_rate_over_D's": 1.7}, "400 °C": {"prefactor_THz": 17.0, "log10_of_the_rate_per_second": {"r²SCAN": 5.0, "HSE06": 4.4, "DD-PBE0": 4.2, "HISS": 3.3, "HSE06, relaxed": 4.4}, "range_in_decades": 1.7, "H's_rate_over_D's": 1.5}}}]}], "note_on_the_runs": "A run of rough relaxations has up to four, with the time of all and the steps of the longest.", "run_times": ["rough r²SCAN relaxations of a search, in our DFT code, 52 runs (168 atoms): 264 to 647 s each on 8 vCPUs (AMD EPYC, Intel Xeon).", "rough r²SCAN bands, with their saddles and descents, in our DFT code, 119 runs (168 atoms): 124 to 2,734 s each on 8 vCPUs (AMD EPYC, Intel Xeon).", "r²SCAN saddle search and single point, in our DFT code, 3 runs (168 atoms): 248 to 388 s each on 8 vCPUs (AMD EPYC).", "single points in HSE06, DD-PBE0, HISS, with the search for lower states, in our DFT code, 6 runs (168 atoms): 45 to 57 s each on one H200.", "HSE06 saddle search and single point, in our DFT code, 3 runs (168 atoms): 26 to 29 s each on one H200.", "r²SCAN relaxation and single point, in our DFT code, 3 runs (168 atoms): 207 to 231 s each on 8 vCPUs (AMD EPYC).", "HSE06 relaxation and single point, in our DFT code, 3 runs (168 atoms): 21 to 23 s each on one H200.", "the whole cell's rough r²SCAN force constants, by finite differences, in our DFT code, 4 runs (168 atoms): 172 to 192 s each on one H200."]}